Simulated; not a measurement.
{"material": "Pm-3m HoTl(111) on P2₁2₁2₁ Ag₂GeO₃(010)", "family": "metals on semiconductors and insulators", "design": {"substrate": "Ag2GeO3", "film": "HoTl", "fit": 1}, "method": "One abrupt interface between two stoichiometric slabs in vacuum, at 0 K, with the film strained to the substrate. Indices are on the axes of each space group's standard setting. Each crystal was relaxed beforehand in r²SCAN+rVV10 in VASP. The learned potential PET-MAD ranked its faces and endings, and with D3 chose the arrangement, and but for magnetic metals and some other magnets set the film's thinning and inner displacements and each slab's far face, which DFT holds as they are. r²SCAN+rVV10 in our DFT code (PAW, 480 eV, dipole correction) relaxed up to 6 Å on each side of the interface, and the same atoms of each slab alone, for up to three pairs of endings. The values are those of the pair with the highest work of separation less the cost of its two cuts, which is the potential's less what the bare slabs gain in DFT. Band edges are those of the unstrained bulk crystals in HSE06, plus any spin–orbit shift from r²SCAN in VASP, lined up by the atoms' potentials in each slab's middle, and followed to the interface along any field there.", "check_against_measurements": {"summary": "The barriers were compared with published measurements on 249 pairs, whatever face was measured and with a pair's two barriers related by its measured gap, and were 0.45 eV off for electrons and 0.53 for holes (root mean square), with the largest misses on wide gaps. Their differences between two substrates under one metal beat predicting none, though for electrons only narrowly without the gaps of over 5 eV, but those between two metals on one substrate didn't: they were 0.44 eV off against 0.38, though 70% of those measured at 0.2 eV or more had the right sign. The works were compared with those of 62 pairs, mostly from liquid drops on ceramics or glass and then raised by 28% (the median by which the solid metals' calculated surface energies exceed their liquids' measured surface tensions), and were 0.76 J/m² too high on average, most of all on nitrides, SiC and diamond, and their differences were worse than predicting none (1.04 against 0.54 J/m²). The dipole is unchecked. Where two metals' barriers were calculated to differ by 0.65 eV or more, the measured difference was typically a third of that, so a ranking of metals is the calculation's, and may not hold in real contacts. The 25 electron barriers that were calculated at 0.6 eV or less, with 1.5 eV or more for holes, were 0.5 eV too low on average. About a fifth of the library was added after this comparison: most of its magnets, ordered alloys and semimetals, every crystal of over 24 atoms, and those with Pr, Nd or a noble gas. Eleven electron barriers with those metals, seven of them Cr's, were then 0.77 eV off, or 0.43 without Cr on BN, which was 2.2 eV too low. Three more were stopped unfinished.", "properties": {"electron barrier": {"bar": "missed, with an error in a change of substrate of 0.63 eV, against a bar of 0.40 and 1.31 for predicting no change", "least_change_taken_as_resolved": "0.65 eV"}, "hole barrier": {"bar": "missed, with an error in a change of substrate of 0.80 eV, against a bar of 0.40 and 1.71 for predicting no change", "least_change_taken_as_resolved": "0.8 eV"}}, "failed": {"a barrier's change between two metals on one substrate": "an error of 0.44 eV, against a bar of 0.40 and 0.38 for predicting no change", "work of separation": "an error in a change of 1.04 J/m², against a bar of 0.45 and 0.54 for predicting no change"}}, "known_limit": "Against measurements of liquid metals on crystals with a gap, this method's works of separation did worse than predicting no change. They are those of ideal, clean faces, and can be many times the measured ones, above all on diamond, SiC and nitrides. Where our DFT code holds a lanthanide's 4f shell in the core, it uses pslibrary's PAW files with an added f projector. That projector was set by agreement with VASP, so a repeat in VASP isn't wholly independent.", "warnings": ["The 4f electrons of Ho are held in the core, as for a trivalent atom, by pslibrary's PAW files with an added f projector that was set by agreement with VASP.", "Nothing tests how far the two crystals would react in time, or whether this interface could be grown. Other faces, endings or oxygen contents can give very different values."], "caution": "Some of these results are doubtful; see the notes after them.", "substrate": {"formula": "Ag2GeO3", "space_group": "P2_12_12_1", "lattice_lengths_A": [4.652, 6.931, 10.489], "face": "(010)", "cells_in_the_ending": 1, "outer_planes_before_relaxing": "GeO₂, Ag₂O at 0.4 Å, Ag₂GeO at 2.0 Å, O₂ at 2.3 Å", "on_the_relaxed_bare_face": "each element's outermost atom lies at a depth of 0.0 Å for O, 0.4 Å for Ag and 0.5 Å for Ge", "hse06_gap_eV": 1.24, "r2scan_rvv10_gap_without_spin_orbit_coupling_eV": 0.4, "spin_orbit_coupling_included": true, "bare_ionisation_energy_eV": 6.34, "bare_electron_affinity_eV": 5.1}, "film": {"formula": "HoTl", "space_group": "Pm-3m", "lattice_lengths_A": [3.731, 3.731, 3.731], "face": "(111)", "cells_in_the_ending": 1, "outer_planes_before_relaxing": "Ho, Tl at 1.1 Å, Ho at 2.2 Å", "on_the_relaxed_bare_face": "each element's outermost atom lies at a depth of 0.0 Å for Ho and 0.5 Å for Tl", "note": "The lattice lengths are the unstrained crystal's, and the bare levels the strained film's.", "bare_work_function_eV": 2.96}, "fit": "4 cells of HoTl(111) on 2 of Ag₂GeO₃(010), with [1-21] along [100], in 97.6 Å² and 216 atoms; the film is strained by +1.8% and −0.6% in the plane and −0.2% along its normal", "values": {"electron_barrier_eV": -0.32, "hole_barrier_eV": 1.56, "work_of_separation_J_per_m2": 4.34, "shortest_distance_across_A": 2.05, "interface_dipole_eV": -1.82}, "standard_errors": {"electron_barrier_eV": 0.32, "hole_barrier_eV": 0.32, "interface_dipole_eV": 0.32}, "definitions": {"electron_barrier_eV": "The substrate's conduction edge less the Fermi level.", "hole_barrier_eV": "The Fermi level less the substrate's valence edge.", "work_of_separation_J_per_m2": "The energy to part the interface into two relaxed slabs, with the film still strained.", "shortest_distance_across_A": "The shortest distance between an atom of the substrate and one of the film.", "interface_dipole_eV": "How far joining raises the film's levels against the substrate's, from where a common vacuum level puts them.", "standard_errors": "Rough allowances for tied endings, a field in a slab, charge in r²SCAN's bands or a semimetal's gap on the k-mesh. They aren't statistical, and leave out the method's own error."}, "search": ["the learned potential PET-MAD, with D3's dispersion, relaxed 64 placings of 4 pairs of endings, and has a work of separation of 3.73 J/m² for this one", "Ag₂GeO₃ ends, before relaxing and in one cell of its face, in GeO₂, Ag₂O at 0.4 Å, Ag₂GeO at 2.0 Å, O₂ at 2.3 Å", "HoTl ends, before relaxing and in one cell of its face, in Ho, Tl at 1.1 Å, Ho at 2.2 Å", "the potential has no spin, and was given Y in place of Ho"], "other_endings": ["in the same DFT with Ag₂GeO₃ ending in AgO, AgGeO at 1.7 Å, O at 1.9 Å (the cut goes through a plane of Ag₂GeO₂, and leaves it partly filled, with AgO), which ranks 1.07 J/m² behind: electron barrier −0.17 eV, hole barrier 1.41 eV, dipole −2.36 eV and work of separation 3.23 J/m², with a bare ionisation energy of 6.73 eV for Ag₂GeO₃ and Ho–O nearest across (its joined cell's furthest atom, of Ag, moved 2.80 Å; less sure, for charge in r²SCAN's own bands, a negative barrier, a rearranged joined cell, the start of a reaction or of mixing and a slab that may have changed form)", "in the same DFT with Ag₂GeO₃ ending in AgO, AgGeO at 1.7 Å, O at 1.9 Å (the cut goes through a plane of Ag₂GeO₂, and leaves it partly filled, with AgO) and HoTl ending in Tl, Ho at 1.1 Å, Tl at 2.2 Å, which ranks 1.42 J/m² behind: electron barrier −0.22 eV, hole barrier 1.46 eV, dipole −1.11 eV and work of separation 2.88 J/m², with a bare ionisation energy of 6.73 eV for Ag₂GeO₃, a bare work function of 4.16 eV for HoTl and Ho–O nearest across (its joined cell's furthest atom, of Tl, moved 3.74 Å; less sure, for charge in r²SCAN's own bands, a negative barrier, a rearranged joined cell and the start of a reaction or of mixing)"], "bonding": "shortest distance across 2.05 Å (Ho–O, the film's atom first); contacts within 1.17 times their covalent radii and 0.7 Å of both atoms' shortest: Ho–O 14.3 per nm² at 2.05–2.45 Å, Tl–Ag 5.1 per nm² at 2.72–3.00 Å, Ho–Ag 2.0 per nm² at 2.84–2.85 Å, Ho–Ge 1.0 per nm² at 3.03 Å", "structure": {"cell_A": [[9.303, 0.0, 0.0], [0.0, 10.489, 0.0], [0.0, 0.0, 50.4]], "symbols": "O O Ge Ag Ag O O Ag Ag Ge O O O O Ge Ag Ag O O Ag Ag Ge O O O O Ge Ag Ag O O Ag Ag Ge O O O O Ge Ag Ag O O Ag Ag Ge O O O O Ge Ag Ag O O Ag Ag Ge O O O O Ge Ag Ag O O Ag Ag Ge O O O O Ge Ag Ag O O Ag Ag Ge O O O O Ge Ag Ag O O Ag Ag Ge O O O O Ge Ag Ag O O Ag Ag Ge O O O O Ge Ag Ag O O Ag Ag Ge O O O O Ge Ag Ag O O Ag Ag Ge O O O O Ge Ag Ag O O Ag Ag Ge O O O O Ge Ag Ag O O Ag Ag Ge O O O O Ge Ag Ag O O Ag Ag Ge O O Tl Ho Tl Ho Tl Ho Tl Ho Tl Ho Tl Ho Tl Ho Tl Ho Tl Ho Tl Ho Tl Ho Tl Ho Tl Ho Tl Ho Tl Ho Tl Ho Tl Ho Tl Ho Tl Ho Tl Ho Tl Ho Tl Ho Tl Ho Tl Ho", "substrate_atoms": 168, "positions_from_the_learned_potential_A": [[1.61, 6.22, 6.89], [1.63, 3.17, 6.94], [2.19, 4.72, 7.4], [2.8, 1.4, 7.25], [2.66, 8.11, 7.32], [3.82, 10.03, 7.49], [3.38, 4.7, 8.65], [4.77, 2.85, 8.8], [4.41, 6.55, 8.89], [0.04, 9.82, 8.97], [0.91, 8.33, 9.11], [1.2, 0.67, 9.28], [3.56, 9.87, 10.36], [3.23, 2.21, 10.55], [2.39, 0.69, 10.63], [1.97, 3.94, 10.69], [2.28, 7.65, 10.78], [0.73, 5.64, 10.97], [1.64, 0.41, 12.16], [0.09, 2.37, 12.28], [0.42, 9.17, 12.43], [4.55, 5.92, 12.45], [3.72, 7.46, 12.52], [3.37, 4.61, 12.73], [1.04, 5.88, 13.82], [1.4, 3.03, 14.04], [2.22, 4.57, 14.11], [2.75, 1.32, 14.13], [2.41, 8.12, 14.28], [3.96, 10.08, 14.4], [3.01, 4.83, 15.62], [4.56, 2.88, 15.75], [4.23, 6.56, 15.89], [0.11, 9.82, 15.91], [0.93, 8.27, 15.99], [1.29, 0.64, 16.2], [3.61, 9.85, 17.29], [3.25, 2.22, 17.5], [2.43, 0.67, 17.58], [1.9, 3.93, 17.6], [2.24, 7.61, 17.74], [0.69, 5.66, 17.87], [1.64, 0.41, 19.09], [0.09, 2.37, 19.21], [0.42, 9.17, 19.36], [4.55, 5.92, 19.38], [3.72, 7.46, 19.45], [3.37, 4.61, 19.66], [1.04, 5.88, 20.76], [1.4, 3.03, 20.97], [2.22, 4.57, 21.04], [2.75, 1.32, 21.06], [2.41, 8.12, 21.21], [3.96, 10.08, 21.33], [3.01, 4.83, 22.55], [4.56, 2.88, 22.68], [4.23, 6.56, 22.82], [0.11, 9.82, 22.84], [0.93, 8.27, 22.92], [1.29, 0.64, 23.13], [3.61, 9.85, 24.22], [3.25, 2.22, 24.43], [2.43, 0.67, 24.51], [1.9, 3.93, 24.53], [2.24, 7.61, 24.67], [0.69, 5.66, 24.8], [1.51, 0.49, 25.99], [0.12, 2.38, 26.15], [0.3, 9.18, 26.22], [4.59, 6.08, 26.28], [3.78, 7.6, 26.27], [3.36, 4.82, 26.6], [0.85, 5.7, 27.8], [2.44, 3.33, 28.91], [2.45, 4.91, 28.1], [2.62, 1.05, 27.86], [2.44, 8.62, 27.88], [5.32, 0.53, 29.7], [3.14, 6.21, 29.12], [4.64, 4.91, 30.14], [6.11, 6.98, 31.09], [0.94, 10.29, 30.69], [1.31, 8.69, 29.82], [2.3, 0.83, 30.12], [6.26, 6.22, 6.89], [6.29, 3.17, 6.94], [6.85, 4.72, 7.4], [7.45, 1.4, 7.25], [7.31, 8.11, 7.32], [8.47, 10.03, 7.49], [8.03, 4.7, 8.65], [0.12, 2.85, 8.8], [9.06, 6.55, 8.89], [4.69, 9.82, 8.97], [5.56, 8.33, 9.11], [5.85, 0.67, 9.28], [8.21, 9.87, 10.36], [7.88, 2.21, 10.55], [7.04, 0.69, 10.63], [6.62, 3.94, 10.69], [6.93, 7.65, 10.78], [5.38, 5.64, 10.97], [6.29, 0.41, 12.16], [4.74, 2.37, 12.28], [5.07, 9.17, 12.43], [9.2, 5.92, 12.45], [8.38, 7.46, 12.52], [8.02, 4.61, 12.73], [5.69, 5.88, 13.82], [6.05, 3.03, 14.04], [6.87, 4.57, 14.11], [7.4, 1.32, 14.13], [7.06, 8.12, 14.28], [8.62, 10.08, 14.4], [7.67, 4.83, 15.62], [9.22, 2.88, 15.75], [8.88, 6.56, 15.89], [4.76, 9.82, 15.91], [5.58, 8.27, 15.99], [5.94, 0.64, 16.2], [8.26, 9.85, 17.29], [7.9, 2.22, 17.5], [7.08, 0.67, 17.58], [6.56, 3.93, 17.6], [6.89, 7.61, 17.74], [5.34, 5.66, 17.87], [6.29, 0.41, 19.09], [4.74, 2.37, 19.21], [5.07, 9.17, 19.36], [9.2, 5.92, 19.38], [8.38, 7.46, 19.45], [8.02, 4.61, 19.66], [5.69, 5.88, 20.76], [6.05, 3.03, 20.97], [6.87, 4.57, 21.04], [7.4, 1.32, 21.06], [7.06, 8.12, 21.21], [8.62, 10.08, 21.33], [7.67, 4.83, 22.55], [9.22, 2.88, 22.68], [8.88, 6.56, 22.82], [4.76, 9.82, 22.84], [5.58, 8.27, 22.92], [5.94, 0.64, 23.13], [8.26, 9.85, 24.22], [7.9, 2.22, 24.43], [7.08, 0.67, 24.51], [6.56, 3.93, 24.53], [6.89, 7.61, 24.67], [5.34, 5.66, 24.8], [6.47, 0.37, 26.1], [4.63, 2.43, 26.24], [4.6, 9.8, 26.69], [9.17, 5.76, 26.32], [8.4, 7.34, 26.33], [8.03, 4.39, 26.66], [5.82, 5.98, 27.6], [5.63, 3.15, 28.11], [6.73, 4.46, 27.92], [7.88, 0.45, 27.76], [7.47, 8.03, 28.08], [8.77, 0.41, 29.75], [7.57, 4.71, 29.45], [1.38, 3.59, 30.89], [0.15, 5.93, 30.18], [4.71, 9.33, 29.29], [6.44, 8.76, 29.72], [6.2, 2.08, 31.75], [1.24, 9.85, 43.51], [8.96, 1.98, 42.54], [2.74, 7.23, 41.67], [1.18, 9.85, 40.33], [8.93, 1.99, 39.27], [2.7, 7.24, 38.17], [1.15, 9.86, 37.09], [9.01, 2.0, 35.95], [2.66, 7.4, 34.78], [0.87, 9.72, 33.68], [0.04, 2.08, 32.83], [7.05, 0.03, 30.97], [1.24, 4.61, 43.51], [8.96, 7.23, 42.54], [2.74, 1.99, 41.67], [1.18, 4.61, 40.33], [8.93, 7.24, 39.27], [2.7, 1.99, 38.17], [1.15, 4.61, 37.09], [8.92, 7.21, 36.03], [2.67, 1.99, 34.46], [1.01, 4.99, 33.53], [8.53, 7.34, 32.48], [7.23, 4.08, 31.45], [5.89, 1.99, 43.51], [4.31, 4.61, 42.54], [7.39, 9.85, 41.67], [5.83, 1.99, 40.33], [4.28, 4.61, 39.27], [7.35, 9.86, 38.17], [5.8, 1.99, 37.09], [4.11, 4.55, 35.92], [7.25, 9.85, 34.93], [5.83, 1.93, 33.87], [4.09, 4.71, 32.82], [4.06, 1.93, 30.64], [5.89, 7.23, 43.51], [4.31, 9.85, 42.54], [7.39, 4.61, 41.67], [5.83, 7.23, 40.33], [4.28, 9.86, 39.27], [7.35, 4.61, 38.17], [5.8, 7.24, 37.09], [4.11, 9.97, 36.01], [7.42, 4.59, 34.81], [5.79, 7.22, 33.93], [4.06, 9.73, 32.77], [2.66, 7.42, 30.82]], "relaxed_positions_A": [[1.61, 6.22, 6.89], [1.63, 3.17, 6.94], [2.19, 4.72, 7.4], [2.8, 1.4, 7.25], [2.66, 8.11, 7.32], [3.82, 10.03, 7.49], [3.38, 4.7, 8.65], [4.77, 2.85, 8.8], [4.41, 6.55, 8.89], [0.04, 9.82, 8.97], [0.91, 8.33, 9.11], [1.2, 0.67, 9.28], [3.56, 9.87, 10.36], [3.23, 2.21, 10.55], [2.39, 0.69, 10.63], [1.97, 3.94, 10.69], [2.28, 7.65, 10.78], [0.73, 5.64, 10.97], [1.64, 0.41, 12.16], [0.09, 2.37, 12.28], [0.42, 9.17, 12.43], [4.55, 5.92, 12.45], [3.72, 7.46, 12.52], [3.37, 4.61, 12.73], [1.04, 5.88, 13.82], [1.4, 3.03, 14.04], [2.22, 4.57, 14.11], [2.75, 1.32, 14.13], [2.41, 8.12, 14.28], [3.96, 10.08, 14.4], [3.01, 4.83, 15.62], [4.56, 2.88, 15.75], [4.23, 6.56, 15.89], [0.11, 9.82, 15.91], [0.93, 8.27, 15.99], [1.29, 0.64, 16.2], [3.61, 9.85, 17.29], [3.25, 2.22, 17.5], [2.43, 0.67, 17.58], [1.9, 3.93, 17.6], [2.24, 7.61, 17.74], [0.69, 5.66, 17.87], [1.64, 0.41, 19.09], [0.09, 2.37, 19.21], [0.42, 9.17, 19.36], [4.55, 5.92, 19.38], [3.72, 7.46, 19.45], [3.37, 4.61, 19.66], [1.04, 5.88, 20.76], [1.4, 3.03, 20.97], [2.22, 4.57, 21.04], [2.75, 1.32, 21.06], [2.41, 8.12, 21.21], [3.96, 10.08, 21.33], [3.01, 4.83, 22.55], [4.56, 2.88, 22.68], [4.23, 6.56, 22.82], [0.11, 9.82, 22.84], [0.93, 8.27, 22.92], [1.29, 0.64, 23.13], [3.61, 9.85, 24.22], [3.25, 2.22, 24.43], [2.43, 0.67, 24.51], [1.9, 3.93, 24.53], [2.24, 7.61, 24.67], [0.69, 5.66, 24.8], [1.73, 0.25, 26.06], [0.16, 2.47, 26.0], [0.33, 9.06, 26.19], [4.61, 6.1, 26.29], [3.83, 7.66, 26.27], [3.29, 4.94, 26.63], [0.77, 5.69, 27.82], [2.52, 3.7, 29.02], [2.43, 5.18, 28.14], [1.79, 1.7, 27.94], [2.7, 9.36, 27.75], [5.32, 0.74, 29.45], [3.06, 6.48, 29.12], [4.83, 5.82, 30.44], [6.86, 7.44, 31.0], [1.2, 10.65, 30.68], [1.41, 9.15, 29.65], [2.52, 1.21, 30.07], [6.26, 6.22, 6.89], [6.29, 3.17, 6.94], [6.85, 4.72, 7.4], [7.45, 1.4, 7.25], [7.31, 8.11, 7.32], [8.47, 10.03, 7.49], [8.03, 4.7, 8.65], [0.12, 2.85, 8.8], [9.06, 6.55, 8.89], [4.69, 9.82, 8.97], [5.56, 8.33, 9.11], [5.85, 0.67, 9.28], [8.21, 9.87, 10.36], [7.88, 2.21, 10.55], [7.04, 0.69, 10.63], [6.62, 3.94, 10.69], [6.93, 7.65, 10.78], [5.38, 5.64, 10.97], [6.29, 0.41, 12.16], [4.74, 2.37, 12.28], [5.07, 9.17, 12.43], [9.2, 5.92, 12.45], [8.38, 7.46, 12.52], [8.02, 4.61, 12.73], [5.69, 5.88, 13.82], [6.05, 3.03, 14.04], [6.87, 4.57, 14.11], [7.4, 1.32, 14.13], [7.06, 8.12, 14.28], [8.62, 10.08, 14.4], [7.67, 4.83, 15.62], [9.22, 2.88, 15.75], [8.88, 6.56, 15.89], [4.76, 9.82, 15.91], [5.58, 8.27, 15.99], [5.94, 0.64, 16.2], [8.26, 9.85, 17.29], [7.9, 2.22, 17.5], [7.08, 0.67, 17.58], [6.56, 3.93, 17.6], [6.89, 7.61, 17.74], [5.34, 5.66, 17.87], [6.29, 0.41, 19.09], [4.74, 2.37, 19.21], [5.07, 9.17, 19.36], [9.2, 5.92, 19.38], [8.38, 7.46, 19.45], [8.02, 4.61, 19.66], [5.69, 5.88, 20.76], [6.05, 3.03, 20.97], [6.87, 4.57, 21.04], [7.4, 1.32, 21.06], [7.06, 8.12, 21.21], [8.62, 10.08, 21.33], [7.67, 4.83, 22.55], [9.22, 2.88, 22.68], [8.88, 6.56, 22.82], [4.76, 9.82, 22.84], [5.58, 8.27, 22.92], [5.94, 0.64, 23.13], [8.26, 9.85, 24.22], [7.9, 2.22, 24.43], [7.08, 0.67, 24.51], [6.56, 3.93, 24.53], [6.89, 7.61, 24.67], [5.34, 5.66, 24.8], [6.5, 0.47, 26.15], [4.63, 2.39, 26.21], [5.15, 9.34, 26.37], [9.13, 5.71, 26.3], [8.34, 7.28, 26.33], [7.9, 4.43, 26.63], [5.75, 5.99, 27.68], [5.51, 3.19, 28.11], [6.67, 4.48, 27.93], [8.26, 0.6, 27.67], [7.48, 8.15, 28.02], [8.98, 0.8, 29.82], [7.54, 4.56, 29.44], [1.38, 3.96, 31.08], [-0.07, 6.14, 30.08], [4.77, 9.51, 29.38], [6.59, 9.12, 29.61], [6.07, 2.42, 31.49], [1.18, 9.85, 43.31], [8.9, 1.98, 42.34], [2.68, 7.23, 41.47], [1.12, 9.85, 40.13], [8.87, 1.99, 39.07], [2.64, 7.23, 37.97], [1.09, 9.86, 36.89], [8.77, 1.9, 35.88], [2.73, 7.31, 34.71], [1.12, 9.91, 33.61], [-0.16, 2.12, 32.82], [7.1, 0.48, 30.68], [1.18, 4.61, 43.31], [8.9, 7.23, 42.34], [2.68, 1.98, 41.47], [1.12, 4.61, 40.13], [8.87, 7.23, 39.07], [2.64, 1.99, 37.97], [1.09, 4.61, 36.89], [8.8, 7.3, 35.85], [2.55, 2.04, 34.69], [1.0, 4.78, 33.78], [8.98, 7.32, 32.7], [7.24, 4.32, 31.47], [5.83, 1.99, 43.31], [4.25, 4.6, 42.34], [7.33, 9.85, 41.47], [5.77, 1.98, 40.13], [4.22, 4.61, 39.07], [7.29, 9.86, 37.97], [5.74, 1.99, 36.89], [4.2, 4.58, 35.84], [7.22, 9.81, 34.42], [5.6, 2.0, 33.54], [3.82, 4.61, 32.71], [4.23, 2.53, 29.87], [5.83, 7.23, 43.31], [4.25, 9.85, 42.34], [7.33, 4.61, 41.47], [5.77, 7.23, 40.13], [4.22, 9.86, 39.07], [7.29, 4.61, 37.97], [5.74, 7.23, 36.89], [4.22, 9.92, 35.8], [7.28, 4.5, 34.8], [5.74, 7.01, 33.58], [4.19, 9.73, 32.6], [2.4, 7.7, 30.71]], "largest_force_eV_per_A": 0.037}, "notes_on_the_results": {"warnings": ["The Fermi level has reached r²SCAN's own conduction band, whose carriers hold it back, so the barriers are less sure. The edges are read just behind the relaxed atoms.", "A negative barrier's size isn't reliable, since the edges were corrected after the charge had settled, and the k-mesh misses the band's extremum. It means that there is little or no barrier, and that the other is about the gap.", "The joined cell has rearranged, moving an atom of Ag in Ag₂GeO₃ by 3.1 Å and an atom of Ho in HoTl by 2.4 Å, and another search could end elsewhere.", "The crystals have begun to react or mix, and the values include that. These atoms have lost at least half of their shortest bonds to their own crystal, and are bonded to the other: 1 Ag of Ag₂GeO₃ (from O to Tl), 1 Ag of Ag₂GeO₃ (from O to Ho), 1 O of Ag₂GeO₃ (from Ge to Ho) and 1 Ho of HoTl (from Tl to O)."]}, "run_times": ["structure search with the learned potential PET-MAD and D3 (216 atoms): 1,082 s on 16 vCPUs (AMD EPYC).", "r²SCAN+rVV10 potentials and edges of a bulk crystal in our DFT code (24 atoms): 10 s on 16 vCPUs (AMD EPYC).", "HSE06 band edges of a bulk crystal in our DFT code (24 atoms): 21 s on 60 vCPUs (AMD EPYC).", "r²SCAN+rVV10 relaxation of a slab in our DFT code, 7 runs (48 to 216 atoms): 34 to 3,708 s each on 16 vCPUs (AMD EPYC, Intel Xeon).", "r²SCAN+rVV10 single point of a slab in our DFT code, 5 runs (168 to 216 atoms): 118 to 1,299 s each on 60 vCPUs (AMD EPYC, Intel Xeon).", "r²SCAN+rVV10 single point of a slab in our DFT code, 2 runs (48 atoms): 70 to 91 s each on 16 vCPUs (AMD EPYC, Intel Xeon)."]}